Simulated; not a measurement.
{"film": "amorphous In–Zn oxide (In:Zn = 1:5)", "defect": "an added H₂ molecule", "series": "H₂ molecules in amorphous In–Zn oxide (In:Zn = 1:5), from site to site", "method": "Plane-wave PAW DFT in our DFT code, at the one k-point (¼, ¼, ¼) and at the film's own fixed lattice. r²SCAN found the structures, with the middle of a smooth cutoff at 330 eV in the searches and then at 540 eV. HSE06, DD-PBE0 and HISS are single points at those structures, at 510 eV. DD-PBE0 has 1/ε∞ = 0.253 of exact exchange, by the film's calculated ε∞, and HISS is a double range-separated hybrid. An even number of electrons was relaxed without spin, and then tested for a lower magnetic state in r²SCAN, but in the hybrids only at saddles with a narrow gap. \"HSE06, relaxed\" is no single point, but has each structure converged again in HSE06. At each charge DFT relaxed starting structures about the site, and for a full shell that stayed there a learned potential proposed more. The lowest form at the site was taken, which needn't be the lowest in the cell. Where hops were searched, it then settled, step by step, into any lower minimum that it reaches with its electrons kept, either over less than 0.2 eV or, if that minimum is no hop away, by a way no higher than its lowest hop. Values are for the settled form unless they say otherwise. Only intact H₂ was searched, and a split pair may lie lower. Its turning is treated as a harmonic vibration, which is crude in a wide void. A hop moves an O or H by over 1.5 Å to another site, or changes what an H is bonded to. It keeps any trapped electrons at every minimum and saddle on its way, and in r²SCAN has a barrier back of at least 0.15 eV. Its barrier is r²SCAN's highest saddle over the start, with no zero-point energy or correction for images. Where it has several, those within 0.1 eV of that one were tested too, and some lower ones, as where its prefactor is large. Its rate adds the waiting time over any of them that lengthens the wait by a quarter or more in some method. An untested one may still be the slowest. A rate is along that one way, and counts no time in any minimum but the start. A hop's end may fall further. A single hop may be undone, so these aren't the activation energies of diffusion. Climbing-image nudged elastic bands (NEBs) ran towards the likeliest neighbouring minima. A saddle was sought at each hump, and any that converged was relaxed down both sides, until saddles, or NEBs with no hump, joined the two ends, or a few rounds had run. The lowest hops found are given, with each sort of end in turn. Rates are from harmonic transition-state theory with quantum modes and no thermal expansion, times Skodje and Truhlar's tunnelling factor for a parabolic barrier. A prefactor is one saddle's rate divided by exp(−barrier/kT), so it includes the zero-point energy, which the barrier leaves out. Every method's rate has r²SCAN's prefactor, in which any other mode within 15 cm⁻¹ of zero counts as 15. The modes are the whole cell's, at the lower cutoff. Structures and charges are r²SCAN's. In, Ga and Zn count as bonded to O within 2.65, 2.35 and 2.5 Å, and to H within 2.45, 2.2 and 2.25. A bond to O is broken or made if it passes that by 0.15 Å on both sides. Coordinates are in Å from the O, the vacant site, the H or the middle of two H.", "film's_making": "The film is modelled by 6 cubic, periodic and stoichiometric cells of 150 atoms, with no surface and no hydrogen of their own. A learned potential cooled each from a melt, at 30 K/ps from 1,900 to 700 K, at no pressure. Most compositions were cooled more slowly, but those like this one then tend to crystallise. 2 more of this film's cells were dropped for beginning to crystallise. r²SCAN relaxed the cells to zero pressure, though a cube keeps a shear stress of about 1 GPa, and aged them: it put a vacancy (neutral, and +2) or a proton at each O, or a hydride beside each metal atom, relaxed, undid that and relaxed again, and kept any form that was over 0.04 eV lower with no O–O or metal–metal bond. A wider search can still find lower ones. A sputtered or ALD film isn't made so, and its structure may differ.", "known_errors": "At 34 sites r²SCAN's search was repeated with twice the effort and another seed. Of their 50 lowest barriers, 37 stayed within 0.05 eV. The rest moved by a median of 24%, and three several-fold, mostly as the defect began in another form. At the full cutoff and with opposite finite differences, 12 hops' r²SCAN prefactors moved by 0.08 of a decade (root mean square; 20%), but the harmonic approximation itself wasn't tested. Converged again in cells eight times as large, in r²SCAN at the lower cutoff, 61 barriers moved by 0.10 eV (root mean square; 12% of their mean), and most where the defect rearranges the film widely. Nine more had saddles whose filled level lay over r²SCAN's conduction edge or within 0.3 eV of it, and at least four of those ionised. Even with their electrons kept at the defect, the nine fell by 25% on average (17% in HSE06 at those structures), and two by over 75%. At the same structures, 31 r²SCAN barriers differed in VASP by 0.05 eV (root mean square; 6%). Against the RPA at the same structures, 36 barriers of defects with H were on average 12% lower in r²SCAN, and 7 to 8% in HSE06 and DD-PBE0, while HISS's scattered by 12%. For 24 of bare vacancies, the root mean square difference was 5% in HSE06 and DD-PBE0, 10% in r²SCAN and 14% in HISS.", "lab_check": "We found no measured barrier or rate that is known to be this defect's, so these values are unchecked. Models of films' anneals and transistors' drift that were built on like calculations have missed their tests against measurements.", "cell": {"atoms": "In12 Zn60 O78", "side_Å": 12.22, "film's_density_g/cm³": 5.92}, "site": "cell 6, site 131, an O that was chosen beside its cell's widest void", "charges": [{"charge": "0", "start": {"hydrogen_is": "one H on metal and a hydroxyl", "hydrogen": [{"nearest_O_Å": 2.458, "its_metals": "Zn at 1.69 Å (3 O), Zn at 1.72 Å (3 O)", "other_H_Å": 1.533, "Bader_charge_e": -0.46}, {"nearest_O_Å": 0.982, "next_O_Å": 2.87, "between_those_O_Å": 2.76, "nearest_O's_metals": "Zn at 1.98 Å (4 O), Zn at 2.01 Å (4 O), Zn at 2.07 Å (4 O)", "other_H_Å": 1.533, "Bader_charge_e": 0.56}]}, "search": "66 relaxations at neighbouring places, 37 NEBs and 54 saddles", "ionising": "It can give electrons to the conduction band, as it becomes two hydroxyls. In r²SCAN the lowest such way found has its top 1.82 eV over the start. That is only an upper bound, and has no rate, since the band lies well over its true edge at this k-point.", "hops": [{"hop": "the proton moves to another O", "saddles_on_the_way": 1, "at_the_highest": "a rearrangement on the way", "places_move,_whichever_atoms_take_them,_by_Å": {"the hydroxyl's O": 2.98, "the proton": 2.46, "the hydride": 0.11}, "film's_change": {"furthest_move": "O by 0.47 Å"}, "saddle": {"its_unstable_mode_moves_most": "H", "hydrogen": [{"nearest_O_Å": 2.587, "its_metals": "Zn at 1.66 Å (3 O), Zn at 1.70 Å (3 O)", "other_H_Å": 2.167, "Bader_charge_e": -0.43}, {"nearest_O_Å": 0.978, "next_O_Å": 2.04, "between_those_O_Å": 2.68, "nearest_O's_metals": "Zn at 2.00 Å (4 O), Zn at 2.09 Å (4 O), Zn at 2.12 Å (4 O)", "other_H_Å": 2.167, "Bader_charge_e": 0.59}], "atoms_within_3.5_Å_of_the_moving_H_xyz": "H 0.00 0.00 0.00; O -0.28 0.58 0.74; O 0.50 0.76 -1.82; Zn -2.02 0.38 -0.40; H -0.25 -2.01 0.77; Zn 1.65 0.84 1.20; O 2.97 -0.24 0.19; O -2.45 -1.47 -0.92; Zn -1.74 1.26 2.11; Zn -1.06 0.54 -2.95; Zn -1.32 -2.90 -0.13; In 2.51 0.02 -2.04; In 1.02 2.80 -1.36; O -3.19 0.44 1.13; O 1.83 -1.97 -2.13; O 1.32 0.55 3.18", "imaginary_wavenumber_cm⁻¹": 602}, "end": {"hydrogen_is": "one H on metal and a hydroxyl", "hydrogen": [{"nearest_O_Å": 2.677, "its_metals": "Zn at 1.66 Å (3 O), Zn at 1.69 Å (3 O)", "other_H_Å": 3.128, "Bader_charge_e": -0.41}, {"nearest_O_Å": 1.005, "next_O_Å": 1.62, "between_those_O_Å": 2.61, "nearest_O's_metals": "Zn at 2.04 Å (4 O), In at 2.26 Å (6 O), In at 2.30 Å (6 O)", "other_H_Å": 3.128, "Bader_charge_e": 0.6}]}, "end_over_the_start_eV": {"r²SCAN": 0.11, "HSE06": 0.12, "DD-PBE0": 0.12, "HISS": 0.12, "HSE06, relaxed": 0.12}, "barrier_eV": {"r²SCAN": 0.54, "HSE06": 0.56, "DD-PBE0": 0.56, "HISS": 0.55, "HSE06, relaxed": 0.55}, "barrier's_range_across_methods": {"eV": 0.02, "percent_of_their_mean": 3}, "zero-point_change_eV": -0.03, "rates": {"100 °C": {"prefactor_THz": 42.0, "log10_of_the_rate_per_second": {"r²SCAN": 6.3, "HSE06": 6.1, "DD-PBE0": 6.1, "HISS": 6.2, "HSE06, relaxed": 6.1}, "range_in_decades": 0.2, "H's_rate_over_D's": 1.5}, "250 °C": {"prefactor_THz": 38.0, "log10_of_the_rate_per_second": {"r²SCAN": 8.4, "HSE06": 8.2, "DD-PBE0": 8.2, "HISS": 8.3, "HSE06, relaxed": 8.2}, "range_in_decades": 0.2, "H's_rate_over_D's": 1.4}, "400 °C": {"prefactor_THz": 37.0, "log10_of_the_rate_per_second": {"r²SCAN": 9.5, "HSE06": 9.4, "DD-PBE0": 9.4, "HISS": 9.5, "HSE06, relaxed": 9.4}, "range_in_decades": 0.1, "H's_rate_over_D's": 1.4}}}, {"hop": "from one H on metal and a hydroxyl to two hydroxyls", "saddles_on_the_way": 1, "H_moves_Å": [2.07, 0.11], "film's_change": {"furthest_move": "Zn by 0.57 Å", "move_over_0.5_Å": "2 Zn and 1 O", "bonds_broken": "2 Zn–O"}, "saddle": {"its_unstable_mode_moves_most": "H", "hydrogen": [{"nearest_O_Å": 1.469, "its_metals": "Zn at 1.67 Å (2 O), Zn at 1.78 Å (3 O)", "other_H_Å": 2.457, "Bader_charge_e": -0.09}, {"nearest_O_Å": 0.977, "next_O_Å": 2.85, "between_those_O_Å": 2.74, "nearest_O's_metals": "Zn at 1.98 Å (4 O), Zn at 2.01 Å (5 O), Zn at 2.09 Å (4 O)", "other_H_Å": 2.457, "Bader_charge_e": 0.54}], "atoms_within_3.5_Å_of_the_moving_H_xyz": "H 0.00 0.00 0.00; O -0.42 -0.99 1.01; Zn 1.61 0.41 0.11; Zn -0.54 0.11 -1.69; H 0.36 2.42 -0.24; Zn -2.30 -0.42 1.00; O -2.34 -0.55 -0.96; O -0.50 1.35 2.26; Zn 0.18 -0.41 2.76; Zn -0.23 -2.81 0.56; O 2.79 -0.52 -1.09; O -1.56 1.57 -2.53; O 0.45 3.34 -0.57; O 0.25 -0.57 -3.36; O 3.06 0.89 1.24", "imaginary_wavenumber_cm⁻¹": 1106}, "end": {"hydrogen_is": "two hydroxyls", "hydrogen": [{"nearest_O_Å": 0.987, "next_O_Å": 2.49, "between_those_O_Å": 2.75, "nearest_O's_metals": "Zn at 1.93 Å (4 O), Zn at 1.99 Å (4 O), Zn at 2.05 Å (4 O)", "other_H_Å": 3.078, "Bader_charge_e": 0.49}, {"nearest_O_Å": 0.987, "next_O_Å": 2.87, "between_those_O_Å": 2.74, "nearest_O's_metals": "Zn at 1.97 Å (4 O), Zn at 2.00 Å (4 O), Zn at 2.06 Å (4 O)", "other_H_Å": 3.078, "Bader_charge_e": 0.53}], "trapped_electrons": {"of_the_highest_filled_level": "Zn with 2 O has 17% (and gains 0.60 e), Zn with 3 O has 14% (and gains 0.42 e)", "closest_of_those_metals": "Zn–Zn at 2.59 Å, against 3.20 in the perfect film"}}, "end_over_the_start_eV": {"r²SCAN": 0.66, "HSE06": 0.67, "DD-PBE0": 0.68, "HISS": 0.82, "HSE06, relaxed": 0.67}, "barrier_eV": {"r²SCAN": 1.38, "HSE06": 1.47, "DD-PBE0": 1.49, "HISS": 1.65, "HSE06, relaxed": 1.48}, "barrier's_range_across_methods": {"eV": 0.27, "percent_of_their_mean": 18}, "zero-point_change_eV": -0.05, "rates": {"100 °C": {"prefactor_THz": 53.0, "log10_of_the_rate_per_second": {"r²SCAN": -4.9, "HSE06": -6.2, "DD-PBE0": -6.3, "HISS": -8.5, "HSE06, relaxed": -6.2}, "range_in_decades": 3.6, "H's_rate_over_D's": 2.9}, "250 °C": {"prefactor_THz": 26.0, "log10_of_the_rate_per_second": {"r²SCAN": 0.1, "HSE06": -0.8, "DD-PBE0": -0.9, "HISS": -2.4, "HSE06, relaxed": -0.8}, "range_in_decades": 2.6, "H's_rate_over_D's": 1.9}, "400 °C": {"prefactor_THz": 20.0, "log10_of_the_rate_per_second": {"r²SCAN": 3.0, "HSE06": 2.3, "DD-PBE0": 2.2, "HISS": 1.0, "HSE06, relaxed": 2.2}, "range_in_decades": 2.0, "H's_rate_over_D's": 1.7}}}, {"hop": "from one H on metal and a hydroxyl to H₂", "saddles_on_the_way": 1, "H_moves_Å": [3.11, 4.7], "film's_change": {"furthest_move": "Zn by 0.49 Å"}, "saddle": {"its_unstable_mode_moves_most": "H", "hydrogen": [{"nearest_O_Å": 1.743, "its_metals": "Zn at 1.90 Å (3 O), Zn at 2.20 Å (3 O)", "other_H_Å": 0.771, "Bader_charge_e": 0.1}, {"nearest_O_Å": 2.156, "its_metals": "Zn at 1.82 Å (3 O), Zn at 2.20 Å (4 O)", "other_H_Å": 0.771, "Bader_charge_e": -0.11}], "atoms_within_3.5_Å_of_the_moving_H_xyz": "H 0.00 0.00 0.00; H -0.46 -0.09 0.61; Zn -1.55 0.48 -0.83; O 2.12 0.16 0.34; Zn 1.60 0.09 -1.51; O -0.30 0.07 -2.22; Zn 1.14 0.51 2.00; O -0.57 -0.29 2.34; O -2.88 0.07 0.50; O -1.52 -2.56 0.15; Zn -0.72 -2.19 1.96; O 1.11 -2.75 1.49; Zn 2.16 -2.55 -0.06; O -2.23 2.22 -1.19; Zn -0.46 -3.10 -1.38", "imaginary_wavenumber_cm⁻¹": 297}, "end": {"hydrogen_is": "H₂", "hydrogen": [{"nearest_O_Å": 2.158, "other_H_Å": 0.751, "Bader_charge_e": 0.02}, {"nearest_O_Å": 2.083, "its_metals": "Zn at 2.17 Å (4 O), Zn at 2.21 Å (4 O)", "other_H_Å": 0.751, "Bader_charge_e": -0.06}]}, "end_over_the_start_eV": {"r²SCAN": 1.52, "HSE06": 1.62, "DD-PBE0": 1.62, "HISS": 1.66, "HSE06, relaxed": 1.62}, "barrier_eV": {"r²SCAN": 1.77, "HSE06": 1.88, "DD-PBE0": 1.88, "HISS": 1.96, "HSE06, relaxed": 1.89}, "barrier's_range_across_methods": {"eV": 0.19, "percent_of_their_mean": 10}, "zero-point_change_eV": -0.07, "rates": {"100 °C": {"prefactor_THz": 110.0, "log10_of_the_rate_per_second": {"r²SCAN": -9.9, "HSE06": -11.3, "DD-PBE0": -11.4, "HISS": -12.4, "HSE06, relaxed": -11.4}, "range_in_decades": 2.5, "H's_rate_over_D's": 1.7}, "250 °C": {"prefactor_THz": 86.0, "log10_of_the_rate_per_second": {"r²SCAN": -3.1, "HSE06": -4.2, "DD-PBE0": -4.2, "HISS": -4.9, "HSE06, relaxed": -4.2}, "range_in_decades": 1.8, "H's_rate_over_D's": 1.5}, "400 °C": {"prefactor_THz": 78.0, "log10_of_the_rate_per_second": {"r²SCAN": 0.6, "HSE06": -0.2, "DD-PBE0": -0.2, "HISS": -0.7, "HSE06, relaxed": -0.2}, "range_in_decades": 1.4, "H's_rate_over_D's": 1.4}}}]}], "note_on_the_runs": "A run of rough relaxations has up to four, with the time of all and the steps of the longest.", "run_times": ["rough r²SCAN relaxations of a search, in our DFT code, 9 runs (152 atoms): 39 to 520 s each on 8 vCPUs (AMD EPYC, Intel Xeon).", "rough r²SCAN bands, with their saddles and descents, in our DFT code, 37 runs (152 atoms): 103 to 2,010 s each on 8 vCPUs (AMD EPYC, Intel Xeon).", "rough r²SCAN relaxations of a search, in our DFT code, 9 runs (152 atoms): 267 to 500 s each on 4 vCPUs (AMD EPYC, Intel Xeon).", "r²SCAN saddle search and single point, in our DFT code, 4 runs (152 atoms): 163 to 256 s each on 8 vCPUs (AMD EPYC, Intel Xeon).", "single points in HSE06, DD-PBE0, HISS, with the search for lower states, in our DFT code, 6 runs (152 atoms): 36 to 53 s each on one H100.", "HSE06 saddle search and single point, in our DFT code, 3 runs (152 atoms): 23 to 28 s each on one H100.", "r²SCAN relaxation and single point, in our DFT code, 3 runs (152 atoms): 166 to 493 s each on 8 vCPUs (AMD EPYC, Intel Xeon).", "HSE06 relaxation and single point, in our DFT code, 3 runs (152 atoms): 22 to 26 s each on one H100.", "the whole cell's rough r²SCAN force constants, by finite differences, in our DFT code, 4 runs (152 atoms): 147 to 162 s each on one H100."]}